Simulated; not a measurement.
{"formula": "Eu2ThH8", "space_group": "Immm", "property": "magnetic ground state among collinear orders", "method": {"name": "r²SCAN", "program": "dft", "known_error": "On compounds whose moments are Eu's in our tests, it told rightly whether a magnet has a net moment or is an antiferromagnet in 40 of 65, gave a net moment to 25 of the 51 antiferromagnets, and gave moments to all 6 that have no magnetic order. Its competing phases and elements may have used any of our builds. Put on one zero, their energies agreed within 0.13 meV per atom in nine of ten, but about one magnetic run in fifty ended in another state."}, "notes": ["The moments are spins alone, and a site's is that within a sphere whose radius is about 0.4 of its atom's shortest bond.", "The values with spin–orbit coupling rest on a further run, with no atom moved and the spins started along c. All the others leave it out.", "r²SCAN can make the volume of a compound of divalent Eu 5% too small.", "r²SCAN puts europium's filled 4f states too high, so the real gap may be much wider than r²SCAN's.", "The ground state's two gaps alone don't show whether spin–orbit coupling has inverted the bands."], "caution": "Some of these results are doubtful; see the notes after them.", "values": {"magnetic_order": "antiferromagnetic", "kind_of_order_is_decided_in_this_method": true, "net_moment_μB_per_formula_unit": 0.0, "site_moments_μB": {"Eu": [6.57, -6.57]}, "with_spin_orbit": {"sizes_of_spin_moments_μB": {"Eu": 6.53}}, "without_it_on_the_same_k_points": {"sizes_of_spin_moments_μB": {"Eu": 6.57}}, "list_of_orders": [{"order": "the ground state's order (spins opposed in none of the Eu–Eu pairs at 3.77 Å, none at 3.82 Å, all at 4.09 Å and all at 7.42 Å)", "energy_meV_per_magnetic_atom": -3.5}, {"order": "parallel spins", "energy_meV_per_magnetic_atom": 0}, {"order": "spins opposed in none of the Eu–Eu pairs at 3.77 Å, half at 3.82 Å, all at 4.09 Å and none at 7.42 Å", "energy_meV_per_magnetic_atom": 3.0}, {"order": "spins opposed in none of the Eu–Eu pairs at 3.77 Å, all at 3.82 Å, all at 4.09 Å and all at 7.42 Å", "energy_meV_per_magnetic_atom": 6.7}, {"order": "spins opposed in all of the Eu–Eu pairs at 3.77 Å, half at 3.82 Å, none at 4.09 Å and all at 7.42 Å", "energy_meV_per_magnetic_atom": 9.5}]}, "structure": {"cell": {"a": 3.768, "b": 5.744, "c": 11.507}, "sites": [["Eu", "4i", 0, 0, 0.3223], ["Th", "2a", 0, 0, 0], ["H", "4h", 0, 0.2345, 0.5], ["H", "4j", 0.5, 0, 0.1443], ["H", "8l", 0, 0.2599, 0.1522]], "relaxed_in": "r²SCAN", "starting_structure": "a guess, made by putting other elements into another crystal's structure, and relaxing or resizing it with learned potentials"}, "ground_state": {"method": "r²SCAN", "program": "dft", "energy_above_hull_meV_per_atom": 0}, "notes_on_the_results": {"notes": ["By their coarse meshes of k-points, the list's energies can be several meV off.", "Spins are parallel out to 3.82 Å, and opposed in all of the Eu–Eu pairs at 4.09 Å and in all at 5.56 Å. The spins form (001) layers 1.7 to 4.1 Å apart, two up and two down.", "This is the lowest state found from 11 collinear starts. The list's distances and energies, per Eu, are from rougher runs with fewer k-points, on the structure relaxed from parallel spins. With the full k-points, and relaxed only where that promised a gain, this state lies 3.3 meV per Eu below parallel spins. Relaxing this order promised next to no gain, so its structure is the one to which the parallel start relaxed. The list leaves out further states, from +8.7 up."]}}